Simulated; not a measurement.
{"formula": "Y6MnBr10", "space_group": "P-1", "property": "band gap", "method": {"name": "HSE06, without phonons or spin–orbit coupling", "program": "dft", "known_error": "In our tests on 44 magnetic insulators of 3d metals, HSE06 missed the measured gap, mostly an edge of absorption, by 0.7 eV on average, and was usually too wide."}, "notes": ["Whether the gap is direct is judged in the zone of the magnetic cell, which is twice as large as the crystal's primitive cell and folds its bands.", "HSE06 can hold up moments and open a false gap in a compound that is really a metal, as many with one d electron or a mixed valence are.", "The remaining notes are on the crystal's structure and ground state.", "r²SCAN+rVV10 can choose the wrong magnetic order, or give one to a crystal that really has none."], "caution": "Some of these results are doubtful; see the notes after them.", "structure": {"cell": {"a": 7.219, "b": 8.93, "c": 9.075, "alpha": 108.56, "beta": 97.28, "gamma": 105.85}, "sites": [["Y", "2i", 0.0287, 0.703, 0.9088], ["Y", "2i", 0.1249, 0.0443, 0.7455], ["Y", "2i", 0.3737, 0.1409, 0.1825], ["Mn", "1a", 0, 0, 0], ["Br", "2i", 0.0886, 0.3736, 0.821], ["Br", "2i", 0.2033, 0.7303, 0.6401], ["Br", "2i", 0.2658, 0.0897, 0.4662], ["Br", "2i", 0.3633, 0.4666, 0.2779], ["Br", "2i", 0.449, 0.8146, 0.0886]], "relaxed_in": "r²SCAN+rVV10", "starting_structure": "a guess, made by putting other elements into another crystal's structure, and relaxing or resizing it with learned potentials"}, "values": {"band_gap_eV": 0.53, "gap_type": "indirect", "least_direct_gap_eV": 0.66}, "ground_state": {"method": "r²SCAN+rVV10", "program": "dft", "energy_above_hull_meV_per_atom": 48, "band_gap_eV": 0.23, "magnetic_order": "antiferromagnetic"}, "notes_on_the_results": {"notes": ["HSE06's state is the lower of two that were found with the d or f orbitals filled differently, by 27 meV per atom."]}, "run_times": {"this_property": ["HSE06 single point with band energies, 3 runs (34 atoms, 6 k-points, bands at 7 k-points, spin-polarised): 1.9 to 2.7 min each on 32 vCPUs (Intel Xeon), summing to 6.7 min.", "PBEsol+U single point, 4 runs (34 atoms, 4 k-points, spin-polarised): 24 to 36 s each on 4 vCPUs (Intel Xeon), summing to 2.0 min.", "PBEsol+U search for the lowest filling of the orbitals (34 atoms, 4 k-points, spin-polarised, light settings): 37 s on 4 vCPUs (Intel Xeon).", "Together these used 3.7 vCPU-hours."]}}